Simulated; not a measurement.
{"formula": "Cs3K2AgBi2", "space_group": "R-3m", "property": "Bader charges", "method": {"name": "r²SCAN+rVV10, with Bader's analysis of the density", "program": "our DFT code", "known_error": "In our tests on over 100 crystals, our DFT code's and VASP's mean charges of an element differed by 0.01 e in the median, and by about 0.3 e at most, in perchlorates, where our DFT code's match a calculation with all the electrons."}, "notes": ["A Bader charge is not an oxidation state: in a salt it's usually smaller, and in an alloy it also counts how the atoms share the space.", "Our own script averages the atoms' charges, and gives any maximum of the density on a bond between two like atoms of a non-metal or metalloid to those atoms.", "The values leave out spin–orbit coupling.", "The remaining notes are on the crystal's structure and ground state.", "With spin–orbit coupling a gap in r²SCAN+rVV10 is usually too narrow, so it needn't be nearer the real one than the gap without."], "caution": "The crystal's structure or ground state is in some doubt; see the notes after the results.", "values": {"mean_charges_e": {"Cs": 0.65, "K": 0.72, "Ag": -0.44, "Bi": -1.48}, "mean_basin_volumes_Å3": {"Cs": 41.6, "K": 25.2, "Ag": 32.4, "Bi": 65.2}}, "structure": {"cell": {"a": 6.274, "c": 29.746}, "sites": [["Cs", "3a", 0, 0, 0], ["Cs", "6c", 0, 0, 0.1378], ["K", "6c", 0, 0, 0.2846], ["Ag", "3b", 0, 0, 0.5], ["Bi", "6c", 0, 0, 0.4074]], "relaxed_in": "r²SCAN+rVV10", "starting_structure": "a guess, made by putting other elements into another crystal's structure, and relaxing or resizing it with learned potentials"}, "ground_state": {"method": "r²SCAN+rVV10", "program": "our DFT code", "energy_above_hull_meV_per_atom": 0, "magnetic_order": "none"}, "notes_on_the_results": {"notes": ["The remaining notes are on the crystal's structure and ground state.", "At its size, the gap in r²SCAN+rVV10 is typically 20 to 40% too narrow, by our tests, and can be under half the real one."]}, "run_times": {"this_property": ["Our DFT code, r²SCAN+rVV10 single point with Bader charges (8 atoms, 108 k-points): 31 s on 4 vCPUs (Intel Xeon)."]}}